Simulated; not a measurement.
{"formula": "EuPdPtAl2", "space_group": "P4/nmm", "property": "magnetic ground state among collinear orders", "method": {"name": "r²SCAN", "program": "dft", "known_error": "On compounds whose moments are Eu's in our tests, it told rightly whether a magnet has a net moment or is an antiferromagnet in 40 of 65, gave a net moment to 25 of the 51 antiferromagnets, and gave moments to all 6 that have no magnetic order. Its competing phases and elements may have used any of our builds. Put on one zero, their energies agreed within 0.13 meV per atom in nine of ten, but about one magnetic run in fifty ended in another state."}, "notes": ["The moments are spins alone, and a site's is that within a sphere whose radius is about 0.4 of its atom's shortest bond.", "The values with spin–orbit coupling rest on a further run, with no atom moved and the spins started along c. All the others leave it out.", "r²SCAN puts Eu's filled 4f levels too high, which narrows the gap of a compound of divalent Eu or closes it, and its volume can be 5% too small.", "r²SCAN can choose the wrong magnetic order in a metal."], "caution": "Some of these results are doubtful; see the notes after them.", "values": {"magnetic_order": "antiferromagnetic", "kind_of_order_is_decided_in_this_method": true, "net_moment_μB_per_formula_unit": 0.0, "site_moments_μB": {"Eu": [6.8, -6.8]}, "with_spin_orbit": {"sizes_of_spin_moments_μB": {"Eu": 6.75}}, "without_it_on_the_same_k_points": {"sizes_of_spin_moments_μB": {"Eu": 6.8}}, "list_of_orders": [{"order": "the ground state's order (spins opposed in all of the Eu–Eu pairs at 4.34 Å, half at 5.91 Å and half at 6.00 Å)", "energy_meV_per_magnetic_atom": -4.4}, {"order": "spins opposed in none of the Eu–Eu pairs at 4.34 Å, none at 5.91 Å and all at 6.00 Å", "energy_meV_per_magnetic_atom": -4.1}, {"order": "parallel spins", "energy_meV_per_magnetic_atom": 0}, {"order": "spins opposed in half of the Eu–Eu pairs at 4.34 Å, half at 5.91 Å and half at 6.00 Å", "energy_meV_per_magnetic_atom": 10.0}]}, "structure": {"origin_choice": 2, "cell": {"a": 4.342, "c": 10.193}, "sites": [["Eu", "2c", 0.25, 0.25, 0.2483], ["Pd", "2a", 0.75, 0.25, 0], ["Pt", "2c", 0.25, 0.25, 0.6314], ["Al", "2b", 0.75, 0.25, 0.5], ["Al", "2c", 0.25, 0.25, 0.8772]], "relaxed_in": "r²SCAN", "starting_structure": "a guess, made by putting other elements into another crystal's structure, and relaxing or resizing it with learned potentials"}, "ground_state": {"method": "r²SCAN", "program": "dft", "energy_above_hull_meV_per_atom": 0}, "notes_on_the_results": {"notes": ["By their coarse meshes of k-points, the list's energies can be several meV off.", "Spins are opposed in all of the Eu–Eu pairs at 4.34 Å and in half at 5.92 Å. The spins form alternating (110) layers, 3.1 Å apart.", "This is the lowest state found from six collinear starts. The list's distances and energies, per Eu, are from rougher runs with fewer k-points, on the structure relaxed from parallel spins. With the two compared states relaxed and with the full k-points, this state lies 6.5 meV per Eu below parallel spins. The list leaves out further states, from +10.5 up.", "In its magnetic order, a distortion strains the crystal by up to 0.8%, which is averaged out in the structure that is given."]}}